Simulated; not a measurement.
{"material": "Pnma SrCaSi(001) on C2/c Bi₂Se₃O₁₀(100)", "family": "junctions of semiconductors and insulators", "design": {"substrate": "Bi2Se3O10", "film": "SrCaSi", "fit": 1}, "method": "One abrupt interface between two stoichiometric slabs in vacuum, at 0 K, with the film strained to the substrate. Indices are on the axes of each space group's standard setting. Each crystal was relaxed beforehand in r²SCAN+rVV10 in VASP. The learned potential PET-MAD ranked its faces and endings, and with D3 chose the arrangement, and but for magnetic metals and some other magnets set the film's thinning and inner displacements and each slab's far face, which DFT holds as they are. r²SCAN+rVV10 in our DFT code (PAW, 480 eV, dipole correction) relaxed up to 6 Å on each side of the interface, and the same atoms of each slab alone, for up to three pairs of endings. The values are those of the pair with the highest work of separation less the cost of its two cuts, which is the potential's less what the bare slabs gain in DFT. Band edges are those of the unstrained bulk crystals in HSE06, plus any spin–orbit shift, lined up by the atoms' potentials in each slab's middle, and followed to the interface along any field there. The spin–orbit shifts of Bi₂Se₃O₁₀ are HSE06's own, on that build. They're how far the whole zone's edges move, against the mean potential, when the coupling is turned on. The spin–orbit shifts of SrCaSi are from r²SCAN in VASP.", "check_against_measurements": {"summary": "The valence offsets were compared with published measurements on 103 pairs, whatever face was measured, and the conduction offsets on 40, many of them derived from measured gaps. They were 0.91 and 0.93 eV off (root mean square). Half of the valence offsets were within 0.38 eV, but 19 missed by over 1 eV, and the worst by 3.9 eV. Sorted afterwards, those with a face that is said to be made neutral by a partly filled plane, or with a warning of a field, did no better than predicting no change, and those with a gap of over 6 eV were about 1.2 eV off. The work and the dipole are unchecked. About a fifth of the library was added after this comparison: most of its magnets, ordered alloys and semimetals, every crystal of over 24 atoms, and those with Pr, Nd or a noble gas.", "properties": {"valence offset": {"bar": "missed, with a mean error in a change of 0.92 eV, against a bar of 0.35 and 1.76 for predicting no change", "least_change_taken_as_resolved": "0.95 eV"}, "conduction offset": {"bar": "missed, with a mean error in a change of 0.70 eV, against a bar of 0.35 and 1.42 for predicting no change", "least_change_taken_as_resolved": "0.95 eV"}}}, "known_limit": "Our DFT code often warns that a k-mesh, which is shifted off Γ, lacks the crystal's symmetry. For 107 bulk crystals with that warning, the HSE06 gaps were within 0.1 eV of VASP's. Its effect on the slabs is untested.", "warnings": ["Only those faces of Bi₂Se₃O₁₀ that have small cells were tried, so it may have one of lower energy.", "Nothing tests how far the two crystals would react in time, or whether this interface could be grown. Other faces, endings or oxygen contents can give very different values."], "caution": "Some of these results are doubtful; see the notes after them.", "substrate": {"formula": "Bi2Se3O10", "space_group": "C2/c", "lattice_lengths_A": [15.754, 7.417, 8.029], "face": "(100)", "cells_in_the_ending": 1, "outer_planes_before_relaxing": "O, SeO at 1.2 Å, O at 1.6 Å, O at 2.7 Å (the cut goes through a plane of Se₂O₄, and leaves it partly filled, with SeO₂)", "on_the_relaxed_bare_face": "each element's outermost atom lies at a depth of 0.0 Å for O, 0.8 Å for Se and 3.1 Å for Bi", "hse06_gap_eV": 4.45, "r2scan_rvv10_gap_without_spin_orbit_coupling_eV": 3.95, "spin_orbit_coupling_included": true, "bare_ionisation_energy_eV": 9.1, "bare_electron_affinity_eV": 4.66}, "film": {"formula": "SrCaSi", "space_group": "Pnma", "lattice_lengths_A": [8.066, 4.911, 9.105], "face": "(001)", "cells_in_the_ending": 1, "outer_planes_before_relaxing": "Sr, CaSi at 0.8 Å, CaSi at 2.5 Å", "on_the_relaxed_bare_face": "each element's outermost atom lies at a depth of 0.0 Å for Sr, 0.8 Å for Si and 0.8 Å for Ca", "note": "The lattice lengths are the unstrained crystal's, and the bare levels the strained film's.", "hse06_gap_eV": 0.83, "r2scan_rvv10_gap_without_spin_orbit_coupling_eV": 0.67, "spin_orbit_coupling_included": true, "bare_ionisation_energy_eV": 2.72, "bare_electron_affinity_eV": 1.89}, "fit": "3 cells of SrCaSi(001) on 2 of Bi₂Se₃O₁₀(100), with [100] along [001], in 119.1 Å² and 270 atoms; the film is strained by +0.7% and −0.5% in the plane and +0.0% along its normal", "values": {"valence_offset_eV": 4.22, "conduction_offset_eV": 0.6, "work_of_separation_J_per_m2": 0.91, "shortest_distance_across_A": 2.33, "interface_dipole_eV": -2.16, "alignment": "staggered (type II), with the lower conduction edge in Bi₂Se₃O₁₀ and the higher valence edge in SrCaSi"}, "standard_errors": {}, "definitions": {"valence_offset_eV": "The film's valence edge less the substrate's.", "conduction_offset_eV": "The film's conduction edge less the substrate's.", "work_of_separation_J_per_m2": "The energy to part the interface into two relaxed slabs, with the film still strained.", "shortest_distance_across_A": "The shortest distance between an atom of the substrate and one of the film.", "interface_dipole_eV": "How far joining raises the film's levels against the substrate's, from where a common vacuum level puts them."}, "search": ["the learned potential PET-MAD, with D3's dispersion, relaxed 32 placings, and has a work of separation of 1.37 J/m² for this one", "Bi₂Se₃O₁₀ ends, before relaxing and in one cell of its face, in O, SeO at 1.2 Å, O at 1.6 Å, O at 2.7 Å (the cut goes through a plane of Se₂O₄, and leaves it partly filled, with SeO₂)", "SrCaSi ends, before relaxing and in one cell of its face, in Sr, CaSi at 0.8 Å, CaSi at 2.5 Å"], "other_endings": [], "bonding": "shortest distance across 2.33 Å (Ca–O, the film's atom first); contacts within 1.17 times their covalent radii and 0.7 Å of both atoms' shortest: Ca–O 3.4 per nm² at 2.33–2.69 Å, Sr–O 4.2 per nm² at 2.53–2.80 Å, Sr–Se 1.7 per nm² at 3.29–3.33 Å", "structure": {"cell_A": [[0.0, 8.029, 0.0], [-14.834, 0.0, 0.0], [0.0, 0.0, 60.48]], "symbols": "O O Se O O Se Se O O Bi Bi O O O O O O O O Bi Bi O O Se Se O O O O Se Se O O O O Se Se O O Bi Bi O O O O O O O O Bi Bi O O Se Se O O O O Se Se O O O O Se Se O O Bi Bi O O O O O O O O Bi Bi O O Se Se O O Se O O O O Se O O Se Se O O Bi Bi O O O O O O O O Bi Bi O O Se Se O O O O Se Se O O O O Se Se O O Bi Bi O O O O O O O O Bi Bi O O Se Se O O O O Se Se O O O O Se Se O O Bi Bi O O O O O O O O Bi Bi O O Se Se O O Se O O Sr Si Ca Ca Si Sr Sr Si Ca Ca Si Sr Sr Si Ca Ca Si Sr Sr Si Ca Ca Si Sr Sr Si Ca Ca Si Sr Sr Si Ca Ca Si Sr Sr Si Ca Ca Si Sr Sr Si Ca Ca Si Sr Sr Si Ca Ca Si Sr Sr Si Ca Ca Si Sr Sr Si Ca Ca Si Sr Sr Si Ca Ca Si Sr Sr Si Ca Ca Si Sr Sr Si Ca Ca Si Sr Sr Si Ca Ca Si Sr", "substrate_atoms": 180, "positions_from_the_learned_potential_A": [[-4.69, 4.58, 7.29], [-2.59, 6.29, 7.82], [-3.37, 4.92, 8.15], [-2.36, 3.59, 8.37], [-3.83, 4.99, 9.83], [-7.0, 3.93, 9.71], [-0.8, 7.86, 9.75], [-6.63, 5.57, 9.96], [-1.36, 1.4, 9.58], [-4.88, 6.81, 10.65], [-2.77, 2.9, 10.55], [-5.85, 3.02, 10.59], [-1.97, 7.11, 10.76], [-6.94, 0.03, 10.95], [-0.86, 3.88, 10.92], [-4.54, 0.78, 12.22], [-2.9, 4.75, 12.39], [-5.36, 5.74, 12.44], [-2.02, 1.63, 12.46], [-6.46, 1.98, 12.53], [-1.13, 6.1, 12.6], [-4.71, 3.25, 13.21], [-2.83, 7.27, 13.4], [-4.26, 4.85, 13.45], [-3.21, 0.91, 13.4], [-7.33, 3.87, 13.87], [-0.09, 7.89, 13.87], [-5.69, 1.31, 14.99], [-1.73, 5.33, 14.99], [-6.58, 7.97, 15.24], [-0.84, 3.96, 15.24], [-1.73, 2.59, 15.5], [-5.69, 6.6, 15.5], [-0.09, 0.03, 16.62], [-7.33, 4.04, 16.62], [-3.15, 6.97, 17.03], [-4.26, 2.96, 17.03], [-2.77, 0.6, 17.09], [-4.65, 4.62, 17.09], [-1.08, 1.84, 17.9], [-6.34, 5.86, 17.9], [-1.96, 6.21, 17.99], [-5.46, 2.2, 17.99], [-2.98, 3.03, 18.25], [-4.43, 7.05, 18.25], [-0.73, 3.91, 19.51], [-6.69, 7.92, 19.51], [-1.75, 0.73, 19.76], [-5.66, 4.74, 19.76], [-2.63, 5.1, 19.86], [-4.79, 1.08, 19.86], [-0.94, 6.34, 20.67], [-6.48, 2.32, 20.67], [-0.55, 8.0, 20.72], [-6.86, 3.98, 20.72], [-3.62, 6.91, 21.14], [-3.8, 2.9, 21.14], [-1.98, 4.35, 22.25], [-5.43, 0.34, 22.25], [-2.87, 2.98, 22.51], [-4.54, 7.0, 22.51], [-5.43, 5.63, 22.77], [-1.98, 1.61, 22.77], [-3.8, 3.07, 23.88], [-3.62, 7.08, 23.88], [-6.86, 2.03, 24.25], [-0.53, 6.03, 24.19], [-6.48, 3.66, 24.45], [-0.89, 7.68, 24.34], [-4.75, 4.92, 25.05], [-2.63, 0.87, 25.0], [-5.65, 1.2, 25.22], [-1.75, 5.23, 25.11], [-6.67, 6.09, 25.53], [-0.71, 2.07, 25.42], [-4.4, 6.87, 26.86], [-2.89, 2.92, 26.74], [-5.35, 3.83, 27.09], [-1.9, 7.79, 26.98], [-6.27, 0.15, 26.97], [-0.98, 4.04, 26.78], [-4.68, 1.38, 27.94], [-2.46, 5.38, 28.0], [-4.17, 3.01, 27.96], [-3.02, 6.98, 27.96], [-7.76, 1.81, 28.24], [-1.57, 1.52, 30.53], [-0.13, 1.39, 29.7], [-14.48, 7.84, 29.46], [-6.52, 1.79, 30.64], [-12.1, 4.58, 7.29], [-10.01, 6.29, 7.82], [-10.79, 4.92, 8.15], [-9.78, 3.59, 8.37], [-11.25, 4.99, 9.83], [-14.41, 3.93, 9.71], [-8.22, 7.86, 9.75], [-14.04, 5.57, 9.96], [-8.78, 1.4, 9.58], [-12.3, 6.81, 10.65], [-10.19, 2.9, 10.55], [-13.27, 3.02, 10.59], [-9.39, 7.11, 10.76], [-14.35, 0.03, 10.95], [-8.28, 3.88, 10.92], [-11.96, 0.78, 12.22], [-10.32, 4.75, 12.39], [-12.78, 5.74, 12.44], [-9.44, 1.63, 12.46], [-13.88, 1.98, 12.53], [-8.54, 6.1, 12.6], [-12.13, 3.25, 13.21], [-10.24, 7.27, 13.4], [-11.68, 4.85, 13.45], [-10.63, 0.91, 13.4], [-14.75, 3.87, 13.87], [-7.5, 7.89, 13.87], [-13.11, 1.31, 14.99], [-9.14, 5.33, 14.99], [-14.0, 7.97, 15.24], [-8.25, 3.96, 15.24], [-9.14, 2.59, 15.5], [-13.11, 6.6, 15.5], [-7.5, 0.03, 16.62], [-14.75, 4.04, 16.62], [-10.57, 6.97, 17.03], [-11.68, 2.96, 17.03], [-10.19, 0.6, 17.09], [-12.06, 4.62, 17.09], [-8.5, 1.84, 17.9], [-13.75, 5.86, 17.9], [-9.37, 6.21, 17.99], [-12.88, 2.2, 17.99], [-10.4, 3.03, 18.25], [-11.85, 7.05, 18.25], [-8.14, 3.91, 19.51], [-14.11, 7.92, 19.51], [-9.17, 0.73, 19.76], [-13.08, 4.74, 19.76], [-10.05, 5.1, 19.86], [-12.2, 1.08, 19.86], [-8.35, 6.34, 20.67], [-13.9, 2.32, 20.67], [-7.97, 8.0, 20.72], [-14.28, 3.98, 20.72], [-11.04, 6.91, 21.14], [-11.21, 2.9, 21.14], [-9.4, 4.35, 22.25], [-12.85, 0.34, 22.25], [-10.29, 2.98, 22.51], [-11.96, 7.0, 22.51], [-12.85, 5.63, 22.77], [-9.4, 1.61, 22.77], [-11.21, 3.07, 23.88], [-11.04, 7.08, 23.88], [-14.25, 2.05, 24.17], [-7.94, 6.03, 24.26], [-13.91, 3.69, 24.41], [-8.31, 7.67, 24.39], [-12.15, 4.91, 25.03], [-10.05, 0.86, 25.04], [-13.06, 1.24, 25.12], [-9.15, 5.22, 25.18], [-14.12, 6.07, 25.48], [-8.13, 2.06, 25.48], [-11.93, 6.87, 26.8], [-10.33, 2.87, 26.81], [-12.8, 3.8, 27.02], [-9.43, 7.74, 27.0], [-13.78, 0.11, 26.84], [-8.47, 4.06, 26.94], [-12.2, 1.35, 27.91], [-10.07, 5.35, 27.93], [-11.67, 2.97, 27.96], [-10.58, 6.96, 27.96], [-0.25, 2.12, 28.22], [-7.9, 4.04, 29.69], [-7.82, 2.41, 29.79], [-9.17, 1.75, 30.56], [-13.84, 2.08, 30.71], [-10.38, 0.17, 53.19], [-7.91, 1.92, 52.37], [-7.92, 4.87, 52.36], [-10.38, 2.76, 50.91], [-10.39, 5.8, 50.76], [-7.91, 7.99, 49.98], [-7.91, 4.0, 48.7], [-10.38, 1.74, 48.02], [-10.38, 6.71, 47.74], [-7.91, 1.06, 46.38], [-7.91, 6.02, 46.1], [-10.38, 3.71, 45.43], [-10.38, 7.73, 44.14], [-7.91, 2.01, 43.47], [-7.91, 5.07, 43.19], [-10.38, 2.69, 41.83], [-10.38, 5.76, 41.55], [-7.91, 0.04, 40.87], [-7.91, 4.05, 39.59], [-10.38, 1.74, 38.91], [-10.38, 6.71, 38.63], [-7.91, 1.06, 37.28], [-7.91, 6.02, 37.0], [-10.38, 3.74, 36.22], [-10.42, 7.85, 34.98], [-7.92, 2.04, 34.4], [-7.92, 5.11, 34.09], [-10.23, 2.88, 32.43], [-10.38, 5.88, 32.62], [-7.89, 7.74, 31.69], [-0.49, 0.17, 53.19], [-12.86, 1.92, 52.37], [-12.86, 4.87, 52.36], [-0.49, 2.76, 50.91], [-0.5, 5.8, 50.76], [-12.86, 7.99, 49.98], [-12.85, 4.0, 48.7], [-0.49, 1.74, 48.02], [-0.49, 6.71, 47.74], [-12.85, 1.06, 46.38], [-12.85, 6.02, 46.1], [-0.49, 3.71, 45.43], [-0.49, 7.73, 44.14], [-12.85, 2.01, 43.47], [-12.85, 5.07, 43.19], [-0.49, 2.69, 41.83], [-0.49, 5.76, 41.55], [-12.85, 0.04, 40.87], [-12.85, 4.05, 39.59], [-0.49, 1.74, 38.91], [-0.49, 6.71, 38.63], [-12.85, 1.06, 37.28], [-12.85, 6.02, 37.0], [-0.48, 3.76, 36.21], [-0.48, 7.81, 35.0], [-12.83, 1.99, 34.35], [-12.83, 5.03, 34.02], [-0.48, 2.81, 32.49], [-0.5, 5.81, 32.7], [-12.9, 7.67, 31.59], [-5.44, 0.17, 53.19], [-2.97, 1.92, 52.37], [-2.97, 4.87, 52.36], [-5.44, 2.76, 50.91], [-5.44, 5.8, 50.76], [-2.97, 7.99, 49.98], [-2.96, 4.0, 48.7], [-5.44, 1.74, 48.02], [-5.44, 6.71, 47.74], [-2.96, 1.06, 46.38], [-2.96, 6.02, 46.1], [-5.44, 3.71, 45.43], [-5.44, 7.73, 44.14], [-2.96, 2.01, 43.47], [-2.96, 5.07, 43.19], [-5.44, 2.69, 41.83], [-5.44, 5.76, 41.55], [-2.96, 0.04, 40.87], [-2.96, 4.05, 39.59], [-5.44, 1.74, 38.91], [-5.44, 6.71, 38.63], [-2.96, 1.06, 37.28], [-2.96, 6.02, 37.0], [-5.44, 3.76, 36.24], [-5.41, 7.84, 35.0], [-3.0, 1.97, 34.32], [-2.97, 5.02, 34.04], [-5.58, 2.88, 32.53], [-5.43, 5.88, 32.67], [-2.89, 7.7, 31.66]], "relaxed_positions_A": [[-4.69, 4.58, 7.29], [-2.59, 6.29, 7.82], [-3.37, 4.92, 8.15], [-2.36, 3.59, 8.37], [-3.83, 4.99, 9.83], [-7.0, 3.93, 9.71], [-0.8, 7.86, 9.75], [-6.63, 5.57, 9.96], [-1.36, 1.4, 9.58], [-4.88, 6.81, 10.65], [-2.77, 2.9, 10.55], [-5.85, 3.02, 10.59], [-1.97, 7.11, 10.76], [-6.94, 0.03, 10.95], [-0.86, 3.88, 10.92], [-4.54, 0.78, 12.22], [-2.9, 4.75, 12.39], [-5.36, 5.74, 12.44], [-2.02, 1.63, 12.46], [-6.46, 1.98, 12.53], [-1.13, 6.1, 12.6], [-4.71, 3.25, 13.21], [-2.83, 7.27, 13.4], [-4.26, 4.85, 13.45], [-3.21, 0.91, 13.4], [-7.33, 3.87, 13.87], [-0.09, 7.89, 13.87], [-5.69, 1.31, 14.99], [-1.73, 5.33, 14.99], [-6.58, 7.97, 15.24], [-0.84, 3.96, 15.24], [-1.73, 2.59, 15.5], [-5.69, 6.6, 15.5], [-0.09, 0.03, 16.62], [-7.33, 4.04, 16.62], [-3.15, 6.97, 17.03], [-4.26, 2.96, 17.03], [-2.77, 0.6, 17.09], [-4.65, 4.62, 17.09], [-1.08, 1.84, 17.9], [-6.34, 5.86, 17.9], [-1.96, 6.21, 17.99], [-5.46, 2.2, 17.99], [-2.98, 3.03, 18.25], [-4.43, 7.05, 18.25], [-0.73, 3.91, 19.51], [-6.69, 7.92, 19.51], [-1.75, 0.73, 19.76], [-5.66, 4.74, 19.76], [-2.63, 5.1, 19.86], [-4.79, 1.08, 19.86], [-0.94, 6.34, 20.67], [-6.48, 2.32, 20.67], [-0.55, 8.0, 20.72], [-6.86, 3.98, 20.72], [-3.62, 6.91, 21.14], [-3.8, 2.9, 21.14], [-1.98, 4.35, 22.25], [-5.43, 0.34, 22.25], [-2.87, 2.98, 22.51], [-4.54, 7.0, 22.51], [-5.43, 5.63, 22.77], [-1.98, 1.61, 22.77], [-3.8, 3.07, 23.88], [-3.62, 7.08, 23.88], [-6.73, 1.95, 24.29], [-0.59, 6.07, 24.32], [-6.5, 3.65, 24.26], [-0.96, 7.7, 24.55], [-4.89, 4.85, 25.2], [-2.83, 0.88, 25.23], [-5.48, 1.37, 25.17], [-1.78, 5.22, 25.22], [-6.88, 5.85, 25.65], [-0.83, 2.16, 25.46], [-4.52, 6.81, 26.85], [-3.02, 2.88, 26.84], [-5.53, 3.73, 27.09], [-2.11, 7.8, 27.11], [-6.81, -0.16, 27.5], [-1.15, 4.03, 26.98], [-4.8, 1.33, 28.1], [-2.63, 5.34, 28.04], [-4.37, 2.93, 28.07], [-3.28, 6.92, 28.01], [-7.88, 1.83, 28.29], [-1.67, 1.37, 30.45], [-0.2, 1.25, 29.69], [-14.49, 7.73, 29.4], [-6.64, 1.86, 30.67], [-12.1, 4.58, 7.29], [-10.01, 6.29, 7.82], [-10.79, 4.92, 8.15], [-9.78, 3.59, 8.37], [-11.25, 4.99, 9.83], [-14.41, 3.93, 9.71], [-8.22, 7.86, 9.75], [-14.04, 5.57, 9.96], [-8.78, 1.4, 9.58], [-12.3, 6.81, 10.65], [-10.19, 2.9, 10.55], [-13.27, 3.02, 10.59], [-9.39, 7.11, 10.76], [-14.35, 0.03, 10.95], [-8.28, 3.88, 10.92], [-11.96, 0.78, 12.22], [-10.32, 4.75, 12.39], [-12.78, 5.74, 12.44], [-9.44, 1.63, 12.46], [-13.88, 1.98, 12.53], [-8.54, 6.1, 12.6], [-12.13, 3.25, 13.21], [-10.24, 7.27, 13.4], [-11.68, 4.85, 13.45], [-10.63, 0.91, 13.4], [-14.75, 3.87, 13.87], [-7.5, 7.89, 13.87], [-13.11, 1.31, 14.99], [-9.14, 5.33, 14.99], [-14.0, 7.97, 15.24], [-8.25, 3.96, 15.24], [-9.14, 2.59, 15.5], [-13.11, 6.6, 15.5], [-7.5, 0.03, 16.62], [-14.75, 4.04, 16.62], [-10.57, 6.97, 17.03], [-11.68, 2.96, 17.03], [-10.19, 0.6, 17.09], [-12.06, 4.62, 17.09], [-8.5, 1.84, 17.9], [-13.75, 5.86, 17.9], [-9.37, 6.21, 17.99], [-12.88, 2.2, 17.99], [-10.4, 3.03, 18.25], [-11.85, 7.05, 18.25], [-8.14, 3.91, 19.51], [-14.11, 7.92, 19.51], [-9.17, 0.73, 19.76], [-13.08, 4.74, 19.76], [-10.05, 5.1, 19.86], [-12.2, 1.08, 19.86], [-8.35, 6.34, 20.67], [-13.9, 2.32, 20.67], [-7.97, 8.0, 20.72], [-14.28, 3.98, 20.72], [-11.04, 6.91, 21.14], [-11.21, 2.9, 21.14], [-9.4, 4.35, 22.25], [-12.85, 0.34, 22.25], [-10.29, 2.98, 22.51], [-11.96, 7.0, 22.51], [-12.85, 5.63, 22.77], [-9.4, 1.61, 22.77], [-11.21, 3.07, 23.88], [-11.04, 7.08, 23.88], [-14.38, 2.07, 24.24], [-8.03, 5.91, 24.31], [-13.93, 3.69, 24.35], [-8.36, 7.58, 24.33], [-12.17, 4.88, 25.14], [-9.92, 0.87, 25.14], [-13.16, 1.28, 25.17], [-9.28, 5.15, 25.18], [-14.12, 6.06, 25.52], [-8.14, 2.14, 25.47], [-11.9, 6.88, 26.82], [-10.34, 2.8, 26.84], [-12.8, 3.75, 27.04], [-9.37, 7.67, 27.02], [-13.81, 0.1, 26.9], [-8.39, 3.98, 26.99], [-12.18, 1.3, 27.94], [-10.16, 5.3, 27.9], [-11.66, 2.92, 27.99], [-10.57, 6.91, 28.0], [-0.24, 2.0, 28.21], [-8.15, 4.02, 29.65], [-7.98, 2.41, 29.87], [-9.28, 1.66, 30.59], [-13.94, 1.91, 30.75], [-10.41, 0.09, 53.14], [-7.94, 1.84, 52.32], [-7.95, 4.79, 52.31], [-10.41, 2.68, 50.86], [-10.42, 5.72, 50.72], [-7.94, 7.91, 49.93], [-7.94, 3.92, 48.65], [-10.41, 1.66, 47.97], [-10.41, 6.63, 47.69], [-7.94, 0.98, 46.33], [-7.94, 5.94, 46.05], [-10.41, 3.63, 45.38], [-10.41, 7.65, 44.1], [-7.94, 1.93, 43.42], [-7.94, 4.99, 43.14], [-10.41, 2.62, 41.78], [-10.41, 5.68, 41.5], [-7.94, -0.04, 40.82], [-7.94, 3.97, 39.54], [-10.41, 1.66, 38.86], [-10.41, 6.63, 38.58], [-7.94, 0.98, 37.23], [-7.94, 5.94, 36.95], [-10.41, 3.65, 36.22], [-10.4, 7.76, 34.94], [-7.95, 1.98, 34.36], [-7.96, 5.03, 34.02], [-10.31, 2.74, 32.47], [-10.41, 5.81, 32.52], [-7.85, 7.46, 31.36], [-0.52, 0.09, 53.14], [-12.88, 1.84, 52.32], [-12.89, 4.79, 52.31], [-0.52, 2.68, 50.86], [-0.53, 5.72, 50.72], [-12.88, 7.91, 49.93], [-12.88, 3.92, 48.65], [-0.52, 1.66, 47.97], [-0.52, 6.63, 47.69], [-12.88, 0.98, 46.33], [-12.88, 5.94, 46.05], [-0.52, 3.63, 45.38], [-0.52, 7.65, 44.1], [-12.88, 1.93, 43.42], [-12.88, 4.99, 43.14], [-0.52, 2.62, 41.78], [-0.52, 5.68, 41.5], [-12.88, -0.04, 40.82], [-12.88, 3.97, 39.54], [-0.52, 1.66, 38.86], [-0.52, 6.63, 38.58], [-12.88, 0.98, 37.23], [-12.88, 5.94, 36.95], [-0.5, 3.68, 36.2], [-0.51, 7.73, 34.99], [-12.84, 1.9, 34.28], [-12.85, 4.94, 33.98], [-0.54, 2.75, 32.47], [-0.53, 5.75, 32.65], [-12.94, 7.62, 31.61], [-5.47, 0.09, 53.14], [-3.0, 1.84, 52.32], [-3.0, 4.79, 52.31], [-5.47, 2.68, 50.86], [-5.47, 5.72, 50.72], [-2.99, 7.91, 49.93], [-2.99, 3.92, 48.65], [-5.47, 1.66, 47.97], [-5.47, 6.63, 47.69], [-2.99, 0.98, 46.33], [-2.99, 5.94, 46.05], [-5.47, 3.63, 45.38], [-5.47, 7.65, 44.1], [-2.99, 1.93, 43.42], [-2.99, 4.99, 43.14], [-5.47, 2.62, 41.78], [-5.47, 5.68, 41.5], [-2.99, -0.04, 40.82], [-2.99, 3.97, 39.54], [-5.47, 1.66, 38.86], [-5.47, 6.63, 38.58], [-2.99, 0.98, 37.23], [-2.99, 5.94, 36.95], [-5.49, 3.67, 36.22], [-5.48, 7.75, 34.97], [-3.03, 1.88, 34.24], [-3.01, 4.92, 34.02], [-5.58, 2.77, 32.53], [-5.46, 5.78, 32.62], [-2.97, 7.61, 31.69]], "largest_force_eV_per_A": 0.133}, "notes_on_the_results": {"warnings": ["Bi₂Se₃O₁₀'s bare levels, and so the dipole, are those of its partly filled plane, and may be far from a real surface's. So may the line-up, where the crystals hardly bond.", "The joined cell has rearranged, moving an atom of O in Bi₂Se₃O₁₀ by 2.4 Å, and another search could end elsewhere.", "Alone, the slab of Bi₂Se₃O₁₀ has rearranged, moving an atom of O by 1.4 Å. Its bare levels are that slab's, and the work is measured against it.", "Relaxation hadn't settled in the joined cell (0.13 eV/Å).", "The comparison with measurements had no search of the whole zone, and took every spin–orbit shift from r²SCAN, so it doesn't test how the edges of Bi₂Se₃O₁₀ are found here."]}, "run_times": ["structure search with the learned potential PET-MAD and D3 (270 atoms): 1,091 s on 16 vCPUs (Intel Xeon).", "r²SCAN+rVV10 potentials and edges of a bulk crystal in our DFT code, 2 runs (12 to 30 atoms): 6 to 12 s each on 16 vCPUs (AMD EPYC).", "HSE06 band edges of a bulk crystal in our DFT code (30 atoms): 10 s on 60 vCPUs (AMD EPYC).", "HSE06 band edges of a bulk crystal in our DFT code (12 atoms): 9 s on 16 vCPUs (AMD EPYC).", "r²SCAN+rVV10 relaxation of a slab in our DFT code, 5 runs (90 to 270 atoms): 46 to 4,072 s each on 16 vCPUs (AMD EPYC, Intel Xeon).", "r²SCAN+rVV10 single point of a slab in our DFT code (270 atoms): 373 s on 60 vCPUs (AMD EPYC).", "r²SCAN+rVV10 single point of a slab in our DFT code, 2 runs (90 to 180 atoms): 57 to 295 s each on 16 vCPUs (AMD EPYC).", "HSE06 band edges of Bi₂Se₃O₁₀, at listed points and over the zone, in our DFT code (30 atoms): 31 s on 16 vCPUs (Intel Xeon).", "HSE06 band edges of Bi₂Se₃O₁₀ over the zone, without and with spin–orbit coupling, each started from r²SCAN, in our DFT code (30 atoms): 659 s on 16 vCPUs (Intel Xeon).", "HSE06 band edges of SrCaSi, at listed points and over the zone, in our DFT code (12 atoms): 18 s on 16 vCPUs (AMD EPYC)."]}